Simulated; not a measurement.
{"formula": "CsZrSe2F", "space_group": "P2_1/m", "property": "effective masses", "method": {"name": "r²SCAN+rVV10 without spin–orbit coupling or phonons, as the bare bands' conductivity masses, averaged over each edge's carriers at 300 K", "program": "The DFT code and BoltzTraP2 26.3.1", "known_error": "In our tests against HSE06 with spin–orbit coupling, r²SCAN's mean masses were 8% off for the electrons of 12 semiconductors and 13% off for the holes of nine, which were mostly too light."}, "notes": ["A carrier's mass is the harmonic mean over directions.", "The distance to the next band is the least at one k-point, among the states within 0.1 eV of the edge.", "Values are capped at 50 mₑ. A heavier mass is only rough, and the interpolation's noise can make it far too light.", "Coordinates of k are in the reciprocal axes of the conventional cell.", "The remaining notes are on the crystal's structure and ground state.", "The gap in r²SCAN+rVV10 is typically 20 to 30% too narrow, by our tests."], "caution": "The crystal's structure or ground state is in some doubt; see the notes after the results.", "values": {"electron_mass_mₑ": 0.96, "electron_masses_by_direction_mₑ": {"along b": 0.33, "at 4° from c": 16, "at 4° from the normal to the bc plane": "over 50"}, "electron_density_of_states_mass_mₑ": 3.6, "effective_density_of_conduction_states_at_300_K_per_cm3": 1.7e+20, "conduction_bottom_at": "zone-boundary point k = (0, 0, 0.5)", "distance_to_the_next_conduction_band_eV": 0.21, "hole_mass_mₑ": 0.51, "hole_masses_by_direction_mₑ": {"along b": 0.18, "along c": 3.2, "normal to the bc plane": "over 50"}, "hole_density_of_states_mass_mₑ": 2.0, "effective_density_of_valence_states_at_300_K_per_cm3": 7e+19, "valence_top_at": "Γ", "distance_to_the_next_valence_band_eV": 0.07}, "structure": {"cell": {"a": 8.321, "b": 3.911, "c": 9.213, "beta": 109.92}, "sites": [["Cs", "2e", 0.1646, 0.25, 0.2861], ["Zr", "2e", 0.3475, 0.25, 0.8135], ["Se", "2e", 0.6194, 0.25, 0.3659], ["Se", "2e", 0.6895, 0.25, 0.9866], ["F", "2e", 0.0934, 0.25, 0.7238]], "relaxed_in": "r²SCAN+rVV10", "starting_structure": "a guess, made by putting other elements into another crystal's structure, and relaxing or resizing it with learned potentials"}, "ground_state": {"method": "r²SCAN+rVV10", "program": "dft", "energy_above_hull_meV_per_atom": 0, "magnetic_order": "none"}, "notes_on_the_results": {"notes": ["Electrons, whose edge lies at the zone-boundary point k = (0, 0, 0.5): 0.33 mₑ along b, 16.0 at 4° from c and 130 at 4° from the normal to the bc plane, with a harmonic mean of 0.96. Their density-of-states mass, with all bands and valleys, is 3.60 mₑ. At the edge's own wavevector, the next band lies 0.36 eV higher. Among the states within 0.1 eV of the edge, that vertical distance falls to about 0.21 eV.", "Holes, whose edge lies at Γ: 0.18 mₑ along b, 3.21 along c and 84 normal to the bc plane, with a harmonic mean of 0.51. Their density-of-states mass, with all bands and valleys, is 1.97 mₑ. At the edge's own wavevector, the next band lies 0.17 eV lower. Among the states within 0.1 eV of the edge, that vertical distance falls to about 0.07 eV.", "The remaining notes are on the crystal's structure and ground state.", "The crystal's relaxation moved far from the starting structure."]}, "run_times": {"this_property": ["r²SCAN+rVV10 single point with band energies, 6 runs (10 atoms, 36 k-points): from 7 s to 19 s (both of those: bands at 320 k-points) on 16 vCPUs, summing to 81 s.", "r²SCAN+rVV10 single point with band energies (10 atoms, 36 k-points, bands at 1 k-point): 12 s on 4 vCPUs (Intel Xeon).", "BoltzTraP2, band interpolation and Boltzmann transport (10 atoms, 5 bands, 700 irreducible k-points): 26 s on 4 vCPUs (AMD EPYC).", "Together these used 24 vCPU-minutes."]}}